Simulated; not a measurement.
{"formula": "CsNaPH", "space_group": "P3m1", "property": "band gap", "method": {"name": "HSE06, without phonons or spin–orbit coupling, but for the values that name the coupling", "program": "dft", "known_error": "In our tests on 150 semiconductors to which it gave 1 to 4 eV, HSE06 missed the measured gap by 0.3 eV on average, and was up to about 1 eV too narrow in ionic ones."}, "structure": {"cell": {"a": 5.08, "c": 4.791}, "sites": [["Cs", "1a", 0, 0, 0], ["Na", "1b", "1/3", "2/3", 0.4931], ["P", "1c", "2/3", "1/3", 0.4958], ["H", "1c", "2/3", "1/3", 0.7965]], "relaxed_in": "r²SCAN+rVV10", "starting_structure": "a guess, made by putting other elements into another crystal's structure, and relaxing or resizing it with learned potentials"}, "values": {"band_gap_eV": 2.0, "gap_type": "indirect", "valence_top_at": "A", "conduction_bottom_at": "Γ", "least_direct_gap_eV": 2.15, "least_direct_gap_at": "Γ", "band_gap_with_spin_orbit_eV": 1.99}, "ground_state": {"method": "r²SCAN+rVV10", "program": "dft", "energy_above_hull_meV_per_atom": 0, "band_gap_eV": 1.51, "magnetic_order": "none"}, "notes_on_the_results": {"notes": ["The gap with spin–orbit coupling is HSE06's, less the 0.01 eV that the coupling takes from the gap in r²SCAN on this structure."]}, "run_times": {"this_property": ["HSE06 single point with band energies (4 atoms, 5×5×5 k-mesh, bands at 5 k-points): 11 s on 16 vCPUs (AMD EPYC).", "r²SCAN single point, 2 runs (4 atoms): 8 s (5×5×5 k-mesh) and 15 s (486 k-points) on 4 vCPUs (Intel Xeon).", "r²SCAN single point with band energies, 2 runs (4 atoms, 5×5×5 k-mesh): 7 s (bands at 93 k-points) and 7 s (bands at 17 k-points) on 4 vCPUs (Intel Xeon).", "r²SCAN+SOC single point with band energies (4 atoms, 5×5×5 k-mesh, with a search for the band edges over many further k-points): 6 s on 16 vCPUs (AMD EPYC).", "Together these used 7.0 vCPU-minutes.", "Of these, the runs added for a study of the band edges with spin–orbit coupling (methods run: r²SCAN, r²SCAN+SOC) used 4.1 vCPU-minutes.", "A calculation may also rest on runs that weren't added for it."]}}